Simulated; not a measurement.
{"formula": "CsBeH3", "space_group": "C2/m", "property": "orbital make-up of the electronic states", "method": {"name": "r²SCAN, with Löwdin's projections of the states", "program": "our DFT code", "known_error": "In our tests on 61 crystals, our DFT code and VASP agreed within 0.05 eV on a centre and 1 point on a share nine times in ten, but another choice of orbitals often changes a share by 10 to 60% of itself, and typically moves a centre by 0.1 eV, or by 0.3 for an early metal's d and 0.7 for a metal's p."}, "notes": ["Our DFT code projects the states on free atoms' orbitals, made orthogonal by Löwdin's method, and our own script averages over energy, so counts and shares are approximate.", "A shell's centre is the mean energy of the middle 80% of its filled states, over all its element's atoms, and its marks are the means around their 10% and 90% points. Its count includes its share of the bonds, so a formally empty shell has one too.", "Energies are from the valence-band top, and states are counted down to −12 eV, or −17 for Cs 5p. A shell may have gaps between its marks, so its centre is a mean and needn't be a level. Weight in a distant band can pull a mark far out, and the centre too.", "The shares of the highest filled and the lowest empty state are means over any states that are degenerate with them. Those within 0.3 eV can differ, since a flatter band nearby can outweigh that state.", "The empty d shell of Cs isn't projected on, so the other atoms' shares take in part of that weight.", "These states are calculated without spin–orbit coupling, which would split Cs 5p.", "The remaining notes are on the crystal's structure and ground state.", "The gap in r²SCAN is typically 20 to 30% too narrow, by our tests."], "caution": "Some of these results are doubtful; see the notes after them.", "values": {"filled_shells": {"Cs 5p": {"electrons_per_atom": 5.9, "centre_eV": -7.14, "lower_mark_eV": -7.5, "upper_mark_eV": -6.5}, "H 1s": {"electrons_per_atom": 1.2, "centre_eV": -1.55, "lower_mark_eV": -4.9, "upper_mark_eV": -0.3}}, "shares_within_0.3_eV_of_the_valence_band_top_percent": {"H 1s": 66, "the rest": 34}, "shares_within_0.3_eV_of_the_conduction_band_bottom_percent": {"H 1s": 1, "the rest": 99}, "shares_of_the_highest_filled_state_percent": {"H 1s": 69, "the rest": 31}, "shares_of_the_lowest_empty_state_percent": {"the rest": 100}}, "structure": {"cell": {"a": 9.689, "b": 7.237, "c": 4.843, "beta": 92.97}, "sites": [["Cs", "4i", 0.1864, 0, 0.3304], ["Be", "4g", 0, 0.3557, 0], ["H", "4i", 0.4156, 0, 0.8482], ["H", "8j", 0.082, 0.2476, 0.8266]], "relaxed_in": "r²SCAN", "starting_structure": "a guess, made by putting other elements into another crystal's structure, and relaxing or resizing it with learned potentials"}, "ground_state": {"method": "r²SCAN", "program": "our DFT code", "energy_above_hull_meV_per_atom": 0, "magnetic_order": "none"}, "notes_on_the_results": {"notes": ["The highest energy at which Cs 5p holds most of the states is −6.75 eV, and the next band begins 1.55 eV above that.", "The rest of the states lies in shells that aren't named, such as most elements' outer s, or in no orbital, as between the atoms. At the conduction-band bottom it is so large that the named shells are a poor description. Most metals' empty p shells aren't projected on, so their neighbours' counts and shares take in part of that weight."]}, "run_times": {"this_property": ["Our DFT code, r²SCAN single point with density of states (10 atoms, 5×5×5 k-mesh, 1,200-point k-mesh for the density of states): 10 s on 16 vCPUs (AMD EPYC)."]}}